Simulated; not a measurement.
{"series": "Adsorption of oxidants on hydroxylated hexagonal La₂O₃(0001), with 10.0 OH per nm²", "what_changes": "the oxidant", "about": "These values are gathered from the members' own records, and the series may have further members that aren't given here. A pair of members is compared in the methods that have both. The methods disagree on it if two put it in opposite orders, each by more than any stated margin, and it's otherwise too close to tell if one is within that margin. Signs are counted likewise. A percentage is null where the mean size is within the margin. Agreement between methods doesn't show that they're right.", "quantities": [{"quantity": "adsorption energy, in eV", "methods_and_checks": ["Plane-wave PAW DFT, with one adsorbate in a periodic slab's cell. A learned potential proposed the poses, r²SCAN+rVV10 relaxed the best, and the other functionals took its lowest structure, which they relaxed again on metals and left as it was elsewhere, so another form may be lower in them. Each value is for the lowest structure found in which the adsorbate stays whole, counted from the clean slab and the free adsorbate, and is negative for binding. A member that reacted in every start, or in effect in its lowest structure, is missing. Reactions weren't searched for and no barrier was calculated, so a member with no remark on a lower product may be only metastable too. Members can also differ in their cell, as each one's coverage shows, and unlike surfaces in their slab's thickness and in how fully they're ended."], "members": [{"member": "H2O", "note": "0.8 per nm²; O bonded to the surface's La at 2.81 Å, hydrogen-bonded; counted from a metastable form of the clean slab; its class is unchecked against measurements", "r²SCAN+rVV10": -0.96, "rev-vdW-DF2": -0.85, "RPBE-D3": -0.74, "HSE06-D3": -0.91, "ωB97M-V": -0.85}, {"member": "H2O2", "note": "0.8 per nm²; O bonded to the surface's La at 2.67 Å, hydrogen-bonded; counted from a metastable form of the clean slab; its class is unchecked against measurements", "r²SCAN+rVV10": -1.29, "rev-vdW-DF2": -1.14, "RPBE-D3": -0.91, "HSE06-D3": -1.16, "ωB97M-V": -1.11}, {"member": "O2", "note": "0.8 per nm²; O partly bonded to the surface's La at 3.19 Å; counted from a metastable form of the clean slab; its class is unchecked against measurements", "r²SCAN+rVV10": -0.23, "rev-vdW-DF2": -0.19, "RPBE-D3": -0.12, "HSE06-D3": -0.13, "ωB97M-V": -0.16}, {"member": "O3", "note": "0.8 per nm²; O bonded to the surface's La at 2.69 Å, hydrogen-bonded; counted from a metastable form of the clean slab; its class is unchecked against measurements", "r²SCAN+rVV10": -1.47, "rev-vdW-DF2": -1.05, "RPBE-D3": -0.65, "HSE06-D3": -1.23, "ωB97M-V": -1.29}, {"member": "N2O", "note": "0.8 per nm²; N bonded to the surface's La at 3.18 Å; counted from a metastable form of the clean slab; its class is unchecked against measurements", "r²SCAN+rVV10": -0.34, "rev-vdW-DF2": -0.24, "RPBE-D3": -0.24, "HSE06-D3": -0.32, "ωB97M-V": -0.33}, {"member": "CO2", "note": "0.8 per nm²; O bonded to the surface's La at 2.67 Å, hydrogen-bonded, with 3 La–O bonds of the slab opened; counted from a metastable form of the clean slab; its class is unchecked against measurements", "r²SCAN+rVV10": -1.53, "rev-vdW-DF2": -1.25, "RPBE-D3": -0.82, "HSE06-D3": -1.56, "ωB97M-V": -1.57}], "agreement": {"margin": 0.05, "all methods": {"on_each_member's_sign": {"agree": 6, "disagree": 0}, "on_each_pair's_order": {"agree": 11, "disagree": 3, "too_close_to_tell": 1}}, "rev-vdW-DF2 against r²SCAN+rVV10": {"on_each_member's_sign": {"agree": 6, "disagree": 0}, "on_each_pair's_order": {"agree": 13, "disagree": 1, "too_close_to_tell": 1}, "mean_difference": 0.183, "mean_absolute_difference_as_percent_of_the_mean_size": 18.9, "mean_absolute_difference_in_changes_between_members_as_percent_of_their_mean_size": 24.3}, "RPBE-D3 against r²SCAN+rVV10": {"on_each_member's_sign": {"agree": 6, "disagree": 0}, "on_each_pair's_order": {"agree": 12, "disagree": 3}, "mean_difference": 0.39, "mean_absolute_difference_as_percent_of_the_mean_size": 40.2, "mean_absolute_difference_in_changes_between_members_as_percent_of_their_mean_size": 54.4}, "HSE06-D3 against r²SCAN+rVV10": {"on_each_member's_sign": {"agree": 6, "disagree": 0}, "on_each_pair's_order": {"agree": 15, "disagree": 0}, "mean_difference": 0.085, "mean_absolute_difference_as_percent_of_the_mean_size": 9.8, "mean_absolute_difference_in_changes_between_members_as_percent_of_their_mean_size": 16.9}, "ωB97M-V against r²SCAN+rVV10": {"on_each_member's_sign": {"agree": 6, "disagree": 0}, "on_each_pair's_order": {"agree": 15, "disagree": 0}, "mean_difference": 0.085, "mean_absolute_difference_as_percent_of_the_mean_size": 10.1, "mean_absolute_difference_in_changes_between_members_as_percent_of_their_mean_size": 16.1}}}]}